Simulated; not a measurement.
{"formula": "La2WN4", "space_group": "Fddd", "property": "band gap", "method": {"name": "HSE06, without phonons or spin–orbit coupling, but for the values that name the coupling", "program": "dft", "known_error": "In our tests on 150 semiconductors to which it gave 1 to 4 eV, HSE06 missed the measured gap by 0.3 eV on average, and was up to about 1 eV too narrow in ionic ones."}, "notes": ["HSE06's band edges were sought on its k-mesh, at points where the ground state's bands lie at or near their edges, and where its own levels pointed to a narrower gap. So a place that symmetry doesn't fix is usually taken from those bands, and is only rough.", "The change that spin–orbit coupling makes to the gap is from HSE06 made self-consistent with it.", "Coordinates of k are in the reciprocal axes of the conventional cell."], "structure": {"origin_choice": 2, "cell": {"a": 6.758, "b": 10.691, "c": 13.222}, "sites": [["La", "16f", 0.125, 0.4369, 0.125], ["W", "8a", 0.125, 0.125, 0.125], ["N", "32h", 0.0324, 0.2631, 0.4477]], "relaxed_in": "r²SCAN", "starting_structure": "a guess, made by putting other elements into another crystal's structure, and relaxing or resizing it with learned potentials"}, "values": {"band_gap_eV": 2.41, "gap_type": "indirect", "valence_top_at": "near k = (0.48, 0, 0)", "conduction_bottom_at": "Γ", "least_direct_gap_eV": 2.62, "least_direct_gap_at": "Γ", "band_gap_with_spin_orbit_eV": 2.41, "least_direct_gap_with_spin_orbit_eV": 2.62}, "ground_state": {"method": "r²SCAN", "program": "dft", "energy_above_hull_meV_per_atom": 0, "band_gap_eV": 1.85, "band_gap_with_spin_orbit_eV": 1.86, "magnetic_order": "none"}, "run_times": {"this_property": ["HSE06 single point with band energies, 2 runs (14 atoms): 16 s (3×3×3 k-mesh, bands at 1 k-point) and 22 s (45 k-points, bands at 5 k-points) on 16 vCPUs (AMD EPYC).", "HSE06+SOC single point with band energies (14 atoms, 3×3×3 k-mesh, bands at 1 k-point): 87 s on 16 vCPUs (AMD EPYC).", "Together these used 33 vCPU-minutes."]}}